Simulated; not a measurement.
{"material": "Ia-3 Gd₂O₃(110) on F-43m AlSb(110)", "family": "junctions of semiconductors and insulators", "design": {"substrate": "AlSb", "film": "Gd2O3", "fit": 1}, "method": "One abrupt interface between two stoichiometric slabs in vacuum, at 0 K, with the film strained to the substrate. Indices are on the axes of each space group's standard setting. Each crystal was relaxed beforehand in r²SCAN+rVV10 in VASP. The learned potential PET-MAD ranked its faces and endings, and with D3 chose the arrangement, and but for magnetic metals and some other magnets set the film's thinning and inner displacements and each slab's far face, which DFT holds as they are. r²SCAN+rVV10 in our DFT code (PAW, 480 eV, dipole correction) relaxed up to 6 Å on each side of the interface, and the same atoms of each slab alone, for up to three pairs of endings. The values are those of the pair with the highest work of separation less the cost of its two cuts, which is the potential's less what the bare slabs gain in DFT. Band edges are those of the unstrained bulk crystals in HSE06, plus any spin–orbit shift from r²SCAN in VASP, lined up by the atoms' potentials in each slab's middle, and followed to the interface along any field there.", "check_against_measurements": {"summary": "The valence offsets were compared with published measurements on 103 pairs, whatever face was measured, and the conduction offsets on 40, many of them derived from measured gaps. They were 0.91 and 0.93 eV off (root mean square). Half of the valence offsets were within 0.38 eV, but 19 missed by over 1 eV, and the worst by 3.9 eV. Sorted afterwards, those with a face that is said to be made neutral by a partly filled plane, or with a warning of a field, did no better than predicting no change, and those with a gap of over 6 eV were about 1.2 eV off. The work and the dipole are unchecked. About a fifth of the library was added after this comparison: most of its magnets, ordered alloys and semimetals, every crystal of over 24 atoms, and those with Pr, Nd or a noble gas.", "properties": {"valence offset": {"bar": "missed, with a mean error in a change of 0.92 eV, against a bar of 0.35 and 1.76 for predicting no change", "least_change_taken_as_resolved": "0.95 eV"}, "conduction offset": {"bar": "missed, with a mean error in a change of 0.70 eV, against a bar of 0.35 and 1.42 for predicting no change", "least_change_taken_as_resolved": "0.95 eV"}}}, "known_limit": "Where our DFT code holds a lanthanide's 4f shell in the core, it uses pslibrary's PAW files with an added f projector. That projector was set by agreement with VASP, so a repeat in VASP isn't wholly independent. Our DFT code often warns that a k-mesh, which is shifted off Γ, lacks the crystal's symmetry. For 107 bulk crystals with that warning, the HSE06 gaps were within 0.1 eV of VASP's. Its effect on the slabs is untested.", "warnings": ["The 4f electrons of Gd are held in the core, as for a trivalent atom, by pslibrary's PAW files with an added f projector that was set by agreement with VASP.", "Only those faces of Gd₂O₃ that have small cells were tried, so it may have one of lower energy.", "Nothing tests how far the two crystals would react in time, or whether this interface could be grown. Other faces, endings or oxygen contents can give very different values."], "substrate": {"formula": "AlSb", "space_group": "F-43m", "lattice_lengths_A": [6.165, 6.165, 6.165], "face": "(110)", "cells_in_the_ending": 1, "outer_planes_before_relaxing": "AlSb, AlSb at 2.2 Å", "on_the_relaxed_bare_face": "each element's outermost atom lies at a depth of 0.0 Å for Sb and 0.8 Å for Al", "hse06_gap_eV": 1.55, "r2scan_rvv10_gap_without_spin_orbit_coupling_eV": 1.45, "spin_orbit_coupling_included": true, "bare_ionisation_energy_eV": 5.07, "bare_electron_affinity_eV": 3.51}, "film": {"formula": "Gd2O3", "space_group": "Ia-3", "lattice_lengths_A": [10.717, 10.717, 10.717], "face": "(110)", "cells_in_the_ending": 1, "outer_planes_before_relaxing": "Gd₃O₃, GdO₃ at 0.4 Å, GdO₃ at 1.9 Å, Gd₃O₂ at 2.2 Å", "on_the_relaxed_bare_face": "each element's outermost atom lies at a depth of 0.0 Å for O and 0.0 Å for Gd", "note": "The lattice lengths are the unstrained crystal's, and the bare levels the strained film's.", "hse06_gap_eV": 5.39, "r2scan_rvv10_gap_without_spin_orbit_coupling_eV": 4.34, "spin_orbit_coupling_included": true, "bare_ionisation_energy_eV": 5.68, "bare_electron_affinity_eV": 0.29}, "fit": "2 cells of Gd₂O₃(110) on 6 of AlSb(110), with [001] along [1-1-1], in 161.3 Å² and 332 atoms; the film is strained by −0.4% and −0.4% in the plane and +0.4% along its normal", "values": {"valence_offset_eV": -2.52, "conduction_offset_eV": 1.31, "work_of_separation_J_per_m2": 0.8, "shortest_distance_across_A": 1.77, "interface_dipole_eV": -1.91, "alignment": "straddling (type I), with the lower conduction edge in AlSb and the higher valence edge in AlSb"}, "standard_errors": {"valence_offset_eV": 0.13, "conduction_offset_eV": 0.13, "interface_dipole_eV": 0.02}, "definitions": {"valence_offset_eV": "The film's valence edge less the substrate's.", "conduction_offset_eV": "The film's conduction edge less the substrate's.", "work_of_separation_J_per_m2": "The energy to part the interface into two relaxed slabs, with the film still strained.", "shortest_distance_across_A": "The shortest distance between an atom of the substrate and one of the film.", "interface_dipole_eV": "How far joining raises the film's levels against the substrate's, from where a common vacuum level puts them.", "standard_errors": "Rough allowances for tied endings, a field in a slab, charge in r²SCAN's bands or a semimetal's gap on the k-mesh. They aren't statistical, and leave out the method's own error."}, "search": ["the learned potential PET-MAD, with D3's dispersion, relaxed 64 placings of 2 pairs of endings, and has a work of separation of 0.84 J/m² for this one", "AlSb ends, before relaxing and in one cell of its face, in AlSb, AlSb at 2.2 Å", "Gd₂O₃ ends, before relaxing and in one cell of its face, in Gd₃O₃, GdO₃ at 0.4 Å, GdO₃ at 1.9 Å, Gd₃O₂ at 2.2 Å", "the potential has no spin, and was given Y in place of Gd"], "other_endings": ["in the same DFT with Gd₂O₃ ending in GdO₃, Gd₃O₂ at 0.4 Å, O at 0.6 Å, Gd₃O₃ at 2.1 Å, which ranks 0.01 J/m² behind: valence offset −2.78 eV, conduction offset +1.06 eV, dipole −1.95 eV and work of separation 0.79 J/m², with a bare ionisation energy of 5.90 eV for Gd₂O₃ and O–Al nearest across (its joined cell's furthest atom, of Al, moved 1.39 Å; less sure, for a rearranged joined cell)", "another pair of endings ties with the first, in this ranking or in the potential's alone, so its values could have come first"], "bonding": "shortest distance across 1.77 Å (O–Al, the film's atom first); contacts within 1.17 times their covalent radii and 0.7 Å of both atoms' shortest: O–Al 1.9 per nm² at 1.77–1.79 Å, Gd–Sb 5.6 per nm² at 3.10–3.62 Å, Gd–Al 0.6 per nm² at 3.50 Å", "structure": {"cell_A": [[8.719, 6.165, 0.0], [-8.719, 12.33, 0.0], [0.0, 0.0, 56.0]], "symbols": "Al Sb Al Sb Al Sb Al Sb Al Sb Al Sb Al Sb Al Sb Al Sb Al Sb Al Sb Al Sb Al Sb Al Sb Al Sb Al Sb Al Sb Al Sb Al Sb Al Sb Al Sb Al Sb Al Sb Al Sb Al Sb Al Sb Al Sb Al Sb Al Sb Al Sb Al Sb Al Sb Al Sb Al Sb Al Sb Al Sb Al Sb Al Sb Al Sb Al Sb Al Sb Al Sb Al Sb Al Sb Al Sb Al Sb Al Sb Al Sb Al Sb Al Sb Al Sb Al Sb Al Sb Al Sb Al Sb Al Sb Al Sb Al Sb Al Sb Al Sb Al Sb Al Sb Al Sb Al Sb Al Sb Al Sb O Gd O O Gd Gd O O Gd O Gd O O O Gd Gd O O O Gd O Gd O O Gd Gd O O Gd O Gd O O O Gd Gd O O O Gd O Gd O O Gd Gd O O Gd O Gd O O O Gd Gd O O O Gd O Gd O O Gd Gd O O Gd O Gd O O O Gd Gd O O O Gd O Gd O O Gd Gd O O Gd O Gd O O O Gd Gd O O O Gd O Gd O O Gd Gd O O Gd O Gd O O O Gd Gd O O O Gd O Gd O O Gd Gd O O Gd O Gd O O O Gd Gd O O O Gd O Gd O O Gd Gd O O Gd O Gd O O O Gd Gd O O O Gd O Gd O O Gd Gd O O Gd O Gd O O O Gd Gd O O O Gd O Gd O O Gd Gd O O Gd O Gd O O O Gd Gd O O O Gd", "substrate_atoms": 132, "positions_from_the_learned_potential_A": [[-4.37, 6.65, 7.97], [-2.18, 7.9, 7.16], [-2.18, 9.22, 9.49], [-4.36, 10.77, 9.63], [-4.36, 6.19, 11.79], [-2.18, 7.74, 11.74], [-2.18, 9.25, 13.95], [-4.36, 10.79, 13.95], [-4.36, 6.17, 16.13], [-2.18, 7.71, 16.13], [-2.18, 9.25, 18.31], [-4.36, 10.79, 18.31], [4.36, 12.33, 20.48], [-2.18, 7.71, 20.48], [-2.18, 9.25, 22.66], [-4.36, 10.79, 22.66], [-4.36, 6.22, 24.81], [-2.17, 7.74, 24.87], [-2.13, 9.35, 27.02], [-4.37, 10.77, 27.21], [-4.44, 6.52, 28.59], [-2.11, 7.7, 29.17], [-4.37, 12.82, 7.97], [-2.18, 14.06, 7.16], [-2.18, 15.39, 9.49], [4.36, 4.61, 9.63], [-4.36, 12.35, 11.79], [-2.18, 13.9, 11.74], [-2.18, 15.41, 13.95], [4.36, 4.62, 13.95], [-4.36, 12.33, 16.13], [-2.18, 13.87, 16.13], [-2.18, 15.41, 18.31], [4.36, 4.62, 18.31], [-4.36, 12.33, 20.48], [-2.18, 13.87, 20.48], [-2.18, 15.41, 22.66], [4.36, 4.62, 22.66], [-4.34, 12.25, 24.94], [-2.14, 13.79, 24.74], [-2.11, 15.56, 26.68], [4.31, 4.52, 26.68], [-4.13, 12.37, 29.44], [-2.47, 14.35, 28.9], [-0.01, 0.49, 7.97], [2.18, 1.73, 7.16], [2.18, 3.06, 9.49], [0.0, 4.61, 9.63], [-0.0, 0.02, 11.79], [2.18, 1.57, 11.74], [2.18, 3.08, 13.95], [0.0, 4.62, 13.95], [-0.0, 0.0, 16.13], [2.18, 1.54, 16.13], [2.18, 3.08, 18.31], [-0.0, 4.62, 18.31], [8.72, 6.17, 20.48], [2.18, 1.54, 20.48], [2.18, 3.08, 22.66], [0.0, 4.62, 22.66], [0.02, 18.42, 24.92], [-6.52, 13.78, 24.76], [2.21, 2.88, 26.97], [0.0, 4.41, 26.89], [0.08, 0.21, 29.53], [2.31, 1.67, 29.26], [-0.01, 6.65, 7.97], [2.18, 7.9, 7.16], [2.18, 9.22, 9.49], [0.0, 10.77, 9.63], [-0.0, 6.19, 11.79], [2.18, 7.74, 11.74], [2.18, 9.25, 13.95], [-0.0, 10.79, 13.95], [-0.0, 6.17, 16.13], [2.18, 7.71, 16.13], [2.18, 9.25, 18.31], [-0.0, 10.79, 18.31], [-0.0, 6.17, 20.48], [2.18, 7.71, 20.48], [2.18, 9.25, 22.66], [-0.0, 10.79, 22.66], [-0.03, 6.15, 24.82], [2.08, 7.78, 24.85], [2.03, 9.38, 27.0], [-0.06, 11.0, 27.32], [0.09, 6.48, 28.41], [2.29, 7.7, 29.02], [-0.01, 12.82, 7.97], [2.18, 14.06, 7.16], [2.18, 15.39, 9.49], [0.0, 16.94, 9.63], [-0.0, 12.35, 11.79], [2.18, 13.9, 11.74], [2.18, 15.41, 13.95], [-0.0, 16.95, 13.95], [-0.0, 12.33, 16.13], [2.18, 13.87, 16.13], [2.18, 15.41, 18.31], [-0.0, 16.95, 18.31], [-0.0, 12.33, 20.48], [2.18, 13.87, 20.48], [2.18, 15.41, 22.66], [-0.0, 16.95, 22.66], [0.04, 12.28, 24.94], [2.18, 13.91, 24.9], [2.15, 15.38, 27.18], [0.04, 17.03, 27.22], [-0.43, 12.93, 29.48], [2.2, 13.99, 29.49], [4.35, 6.65, 7.97], [6.54, 7.9, 7.16], [6.54, 9.22, 9.49], [4.36, 10.77, 9.63], [4.36, 6.19, 11.79], [6.54, 7.74, 11.74], [6.54, 9.25, 13.95], [4.36, 10.79, 13.95], [4.36, 6.17, 16.13], [6.54, 7.71, 16.13], [6.54, 9.25, 18.31], [4.36, 10.79, 18.31], [4.36, 6.17, 20.48], [6.54, 7.71, 20.48], [6.54, 9.25, 22.66], [4.36, 10.79, 22.66], [4.28, 6.27, 24.72], [6.55, 7.67, 24.83], [6.48, 9.1, 27.07], [4.34, 10.7, 26.9], [4.52, 6.55, 28.24], [6.51, 7.81, 29.39], [-0.33, 11.21, 48.84], [1.58, 6.21, 48.64], [1.83, 8.37, 48.77], [-3.0, 4.68, 48.61], [-0.36, 9.06, 48.46], [3.99, 12.11, 48.44], [2.1, 13.28, 48.56], [6.2, 6.48, 48.26], [-2.34, 11.84, 48.3], [-0.42, 6.72, 48.23], [0.86, 11.95, 47.14], [-3.67, 6.98, 46.92], [2.7, 6.48, 46.85], [3.02, 11.06, 46.86], [2.63, 8.82, 46.75], [-1.78, 14.94, 46.84], [4.83, 8.44, 46.62], [0.47, 9.71, 46.56], [-1.2, 12.75, 46.61], [4.95, 6.14, 46.52], [-0.4, 15.81, 45.2], [3.82, 12.3, 45.08], [1.56, 12.89, 45.13], [-2.25, 9.8, 44.94], [-2.57, 12.08, 44.87], [1.77, 5.91, 44.86], [-2.91, 5.11, 44.81], [2.01, 8.18, 44.63], [-0.26, 8.78, 44.64], [3.96, 5.23, 44.55], [-1.35, 14.95, 43.26], [4.77, 8.32, 43.19], [3.15, 11.41, 43.18], [-1.28, 12.62, 43.1], [0.97, 12.27, 43.02], [5.33, 6.11, 43.02], [0.54, 10.04, 42.95], [0.88, 14.61, 42.87], [-1.5, 7.93, 42.86], [2.73, 9.2, 42.78], [-4.67, 8.18, 41.44], [6.0, 9.19, 41.36], [-2.52, 14.62, 41.35], [1.65, 7.93, 41.21], [3.96, 12.08, 41.12], [-0.4, 8.99, 41.12], [-2.44, 10.05, 41.03], [1.72, 12.62, 40.89], [1.92, 14.96, 40.88], [3.88, 9.81, 40.8], [5.2, 5.71, 39.46], [0.7, 10.06, 39.39], [-1.67, 12.63, 39.37], [-1.34, 7.94, 39.29], [-1.76, 14.96, 39.22], [2.6, 8.79, 39.22], [0.48, 14.62, 39.15], [-3.94, 6.57, 39.07], [3.15, 6.58, 39.06], [0.55, 12.28, 38.98], [3.98, 9.66, 37.64], [-0.54, 9.2, 37.56], [5.9, 6.71, 37.55], [2.1, 12.88, 37.41], [1.78, 5.91, 37.32], [-2.58, 12.07, 37.32], [1.47, 8.19, 37.23], [-2.34, 14.36, 37.09], [4.1, 11.87, 37.08], [-0.41, 11.41, 37.0], [3.04, 8.8, 35.71], [0.4, 14.48, 35.66], [-1.25, 8.36, 35.58], [3.12, 6.43, 35.56], [5.33, 6.1, 35.47], [0.98, 12.27, 35.49], [-3.8, 7.01, 35.44], [5.29, 8.45, 35.32], [2.86, 11.01, 35.34], [-1.63, 15.34, 35.24], [-0.37, 11.36, 33.85], [1.62, 6.12, 33.86], [1.73, 8.43, 33.95], [-2.69, 4.89, 33.73], [-0.41, 9.0, 33.52], [3.96, 12.09, 33.59], [1.93, 13.14, 33.58], [6.16, 6.47, 33.41], [-2.41, 11.86, 33.21], [-0.51, 6.74, 33.24], [0.99, 11.75, 32.06], [-3.59, 7.04, 32.08], [2.77, 6.45, 32.08], [3.0, 10.92, 32.07], [2.6, 8.8, 31.92], [-1.83, 15.08, 31.82], [4.74, 8.41, 32.05], [0.51, 9.68, 31.7], [-0.83, 12.81, 31.23], [4.81, 6.21, 31.73], [-0.33, 1.96, 48.84], [1.58, 15.46, 48.64], [-6.89, 11.46, 48.77], [-3.0, 13.92, 48.61], [8.36, 5.98, 48.46], [3.99, 2.86, 48.44], [2.1, 4.03, 48.56], [-2.52, 9.56, 48.26], [6.38, 8.75, 48.3], [-0.42, 15.97, 48.23], [0.86, 2.71, 47.14], [5.05, 3.89, 46.92], [-6.02, 9.56, 46.85], [-5.7, 14.14, 46.86], [-6.09, 11.9, 46.75], [-1.78, 5.69, 46.84], [-3.89, 11.53, 46.62], [0.47, 0.46, 46.56], [-1.2, 3.5, 46.61], [-3.77, 9.22, 46.52], [-0.4, 6.56, 45.2], [3.82, 3.05, 45.08], [1.56, 3.65, 45.13], [6.47, 6.72, 44.94], [6.15, 9.0, 44.87], [1.77, 15.16, 44.86], [-2.91, 14.36, 44.81], [-6.71, 11.26, 44.63], [-0.26, 18.03, 44.64], [-4.76, 8.31, 44.55], [-1.35, 5.7, 43.26], [-3.94, 11.41, 43.19], [-5.57, 14.5, 43.18], [-1.28, 3.37, 43.1], [0.97, 3.02, 43.02], [-3.39, 9.19, 43.02], [0.54, 0.79, 42.95], [0.88, 5.36, 42.87], [-1.5, 17.17, 42.86], [-5.99, 12.28, 42.78], [4.05, 5.09, 41.44], [-2.72, 12.28, 41.36], [-2.52, 5.37, 41.35], [-7.07, 11.02, 41.21], [3.96, 2.83, 41.12], [8.32, 5.91, 41.12], [6.28, 6.96, 41.03], [1.72, 3.37, 40.89], [1.92, 5.71, 40.88], [-4.84, 12.89, 40.8], [-3.52, 8.79, 39.46], [0.7, 0.81, 39.39], [-1.67, 3.38, 39.37], [-1.34, 17.19, 39.29], [-1.76, 5.71, 39.22], [-6.12, 11.88, 39.22], [0.48, 5.37, 39.15], [4.78, 3.49, 39.07], [-5.57, 9.66, 39.06], [0.55, 3.03, 38.98], [-4.74, 12.74, 37.64], [8.18, 6.11, 37.56], [-2.82, 9.79, 37.55], [2.1, 3.63, 37.41], [1.78, 15.16, 37.32], [6.14, 8.99, 37.32], [-7.25, 11.27, 37.23], [-2.34, 5.11, 37.09], [-4.62, 14.95, 37.08], [-0.41, 2.16, 37.0], [-5.72, 11.9, 35.69], [0.39, 5.22, 35.64], [-1.2, 17.52, 35.6], [-5.6, 9.56, 35.58], [-3.4, 9.22, 35.43], [1.0, 3.0, 35.48], [4.94, 3.86, 35.39], [-3.45, 11.58, 35.19], [-5.84, 14.12, 35.36], [-1.64, 6.15, 35.27], [-0.16, 1.9, 33.8], [1.66, 15.32, 33.89], [-7.01, 11.5, 33.9], [-2.66, 14.05, 33.54], [-0.44, 18.16, 33.57], [3.96, 2.85, 33.57], [1.94, 3.9, 33.53], [-2.64, 9.64, 33.2], [6.35, 8.84, 33.34], [-0.47, 15.9, 33.23], [0.92, 2.69, 32.06], [5.19, 4.02, 32.06], [-5.7, 9.68, 32.29], [-5.89, 13.77, 32.39], [-6.21, 11.78, 31.83], [-1.8, 5.74, 31.88], [-3.97, 11.54, 31.01], [-8.43, 12.13, 31.26], [-0.93, 3.78, 31.77], [-3.89, 9.06, 31.51]], "relaxed_positions_A": [[-4.37, 6.65, 7.97], [-2.18, 7.9, 7.16], [-2.18, 9.22, 9.49], [-4.36, 10.77, 9.63], [-4.36, 6.19, 11.79], [-2.18, 7.74, 11.74], [-2.18, 9.25, 13.95], [-4.36, 10.79, 13.95], [-4.36, 6.17, 16.13], [-2.18, 7.71, 16.13], [-2.18, 9.25, 18.31], [-4.36, 10.79, 18.31], [4.36, 12.33, 20.48], [-2.18, 7.71, 20.48], [-2.18, 9.25, 22.66], [-4.36, 10.79, 22.66], [-4.38, 6.2, 24.82], [-2.18, 7.73, 24.85], [-2.15, 9.34, 26.98], [-4.38, 10.79, 27.21], [-4.46, 6.49, 28.74], [-2.09, 7.71, 29.14], [-4.37, 12.82, 7.97], [-2.18, 14.06, 7.16], [-2.18, 15.39, 9.49], [4.36, 4.61, 9.63], [-4.36, 12.35, 11.79], [-2.18, 13.9, 11.74], [-2.18, 15.41, 13.95], [4.36, 4.62, 13.95], [-4.36, 12.33, 16.13], [-2.18, 13.87, 16.13], [-2.18, 15.41, 18.31], [4.36, 4.62, 18.31], [-4.36, 12.33, 20.48], [-2.18, 13.87, 20.48], [-2.18, 15.41, 22.66], [4.36, 4.62, 22.66], [-4.35, 12.25, 24.92], [-2.16, 13.79, 24.73], [-2.09, 15.54, 26.68], [4.32, 4.5, 26.7], [-4.14, 12.39, 29.44], [-2.5, 14.37, 28.91], [-0.01, 0.49, 7.97], [2.18, 1.73, 7.16], [2.18, 3.06, 9.49], [0.0, 4.61, 9.63], [-0.0, 0.02, 11.79], [2.18, 1.57, 11.74], [2.18, 3.08, 13.95], [0.0, 4.62, 13.95], [0.0, 0.0, 16.13], [2.18, 1.54, 16.13], [2.18, 3.08, 18.31], [0.0, 4.62, 18.31], [8.72, 6.17, 20.48], [2.18, 1.54, 20.48], [2.18, 3.08, 22.66], [0.0, 4.62, 22.66], [0.02, 18.43, 24.92], [-6.53, 13.78, 24.76], [2.21, 2.88, 26.96], [-0.0, 4.39, 26.88], [0.06, 0.21, 29.53], [2.29, 1.66, 29.26], [-0.01, 6.65, 7.97], [2.18, 7.9, 7.16], [2.18, 9.22, 9.49], [0.0, 10.77, 9.63], [-0.0, 6.19, 11.79], [2.18, 7.74, 11.74], [2.18, 9.25, 13.95], [0.0, 10.79, 13.95], [0.0, 6.17, 16.13], [2.18, 7.71, 16.13], [2.18, 9.25, 18.31], [0.0, 10.79, 18.31], [0.0, 6.17, 20.48], [2.18, 7.71, 20.48], [2.18, 9.25, 22.66], [0.0, 10.79, 22.66], [-0.03, 6.16, 24.81], [2.09, 7.78, 24.84], [2.02, 9.38, 26.99], [-0.09, 11.0, 27.32], [0.09, 6.43, 28.44], [2.28, 7.68, 29.01], [-0.01, 12.82, 7.97], [2.18, 14.06, 7.16], [2.18, 15.39, 9.49], [0.0, 16.94, 9.63], [-0.0, 12.35, 11.79], [2.18, 13.9, 11.74], [2.18, 15.41, 13.95], [0.0, 16.95, 13.95], [0.0, 12.33, 16.13], [2.18, 13.87, 16.13], [2.18, 15.41, 18.31], [0.0, 16.95, 18.31], [0.0, 12.33, 20.48], [2.18, 13.87, 20.48], [2.18, 15.41, 22.66], [0.0, 16.95, 22.66], [0.03, 12.29, 24.92], [2.16, 13.91, 24.89], [2.15, 15.38, 27.15], [0.04, 17.04, 27.24], [-0.46, 12.92, 29.47], [2.14, 14.02, 29.48], [4.35, 6.65, 7.97], [6.54, 7.9, 7.16], [6.54, 9.22, 9.49], [4.36, 10.77, 9.63], [4.36, 6.19, 11.79], [6.54, 7.74, 11.74], [6.54, 9.25, 13.95], [4.36, 10.79, 13.95], [4.36, 6.17, 16.13], [6.54, 7.71, 16.13], [6.54, 9.25, 18.31], [4.36, 10.79, 18.31], [4.36, 6.17, 20.48], [6.54, 7.71, 20.48], [6.54, 9.25, 22.66], [4.36, 10.79, 22.66], [4.28, 6.27, 24.73], [6.54, 7.67, 24.81], [6.47, 9.12, 27.03], [4.32, 10.73, 26.96], [4.53, 6.54, 28.23], [6.52, 7.83, 29.34], [-0.31, 11.21, 48.98], [1.59, 6.21, 48.79], [1.84, 8.38, 48.91], [-2.98, 4.68, 48.75], [-0.34, 9.06, 48.61], [4.0, 12.11, 48.59], [2.11, 13.28, 48.7], [6.21, 6.48, 48.41], [-2.33, 11.84, 48.44], [-0.41, 6.72, 48.38], [0.88, 11.96, 47.28], [-3.66, 6.98, 47.06], [2.71, 6.48, 46.99], [3.03, 11.07, 47.0], [2.64, 8.82, 46.9], [-1.76, 14.94, 46.99], [4.85, 8.45, 46.76], [0.48, 9.72, 46.7], [-1.19, 12.75, 46.75], [4.97, 6.15, 46.66], [-0.39, 15.81, 45.35], [3.83, 12.31, 45.23], [1.57, 12.9, 45.28], [-2.23, 9.81, 45.09], [-2.56, 12.08, 45.01], [1.79, 5.92, 45.0], [-2.89, 5.11, 44.95], [2.02, 8.18, 44.77], [-0.24, 8.78, 44.78], [3.98, 5.23, 44.69], [-1.33, 14.96, 43.41], [4.79, 8.33, 43.33], [3.16, 11.42, 43.32], [-1.26, 12.62, 43.24], [0.98, 12.27, 43.17], [5.34, 6.11, 43.17], [0.56, 10.04, 43.09], [0.89, 14.61, 43.02], [-1.48, 7.93, 43.0], [2.75, 9.2, 42.93], [-4.66, 8.18, 41.59], [6.02, 9.2, 41.5], [-2.51, 14.62, 41.49], [1.66, 7.94, 41.36], [3.98, 12.08, 41.27], [-0.38, 8.99, 41.27], [-2.43, 10.05, 41.18], [1.74, 12.62, 41.04], [1.94, 14.96, 41.03], [3.89, 9.81, 40.95], [5.21, 5.71, 39.6], [0.72, 10.06, 39.53], [-1.66, 12.63, 39.52], [-1.32, 7.95, 39.44], [-1.75, 14.96, 39.36], [2.62, 8.8, 39.37], [0.5, 14.62, 39.29], [-3.93, 6.57, 39.21], [3.16, 6.58, 39.2], [0.57, 12.28, 39.12], [3.99, 9.66, 37.78], [-0.52, 9.2, 37.7], [5.92, 6.71, 37.69], [2.11, 12.88, 37.55], [1.8, 5.91, 37.46], [-2.56, 12.08, 37.46], [1.48, 8.19, 37.38], [-2.32, 14.36, 37.23], [4.12, 11.87, 37.22], [-0.39, 11.41, 37.14], [3.05, 8.8, 35.81], [0.42, 14.47, 35.77], [-1.21, 8.37, 35.69], [3.12, 6.44, 35.66], [5.35, 6.11, 35.57], [0.98, 12.26, 35.58], [-3.79, 7.01, 35.54], [5.3, 8.47, 35.42], [2.87, 11.02, 35.44], [-1.61, 15.33, 35.33], [-0.38, 11.38, 33.9], [1.64, 6.12, 33.94], [1.76, 8.46, 34.01], [-2.66, 4.91, 33.78], [-0.4, 9.02, 33.59], [3.98, 12.09, 33.65], [1.93, 13.12, 33.65], [6.13, 6.47, 33.47], [-2.44, 11.87, 33.24], [-0.49, 6.75, 33.31], [0.99, 11.79, 32.07], [-3.58, 7.03, 32.08], [2.79, 6.43, 32.12], [3.01, 10.95, 32.06], [2.6, 8.81, 31.93], [-1.77, 15.07, 31.84], [4.77, 8.42, 32.05], [0.49, 9.69, 31.72], [-0.88, 12.81, 31.21], [4.84, 6.2, 31.71], [-0.31, 1.97, 48.98], [1.59, 15.46, 48.79], [-6.88, 11.46, 48.91], [-2.98, 13.93, 48.75], [8.38, 5.98, 48.61], [4.0, 2.86, 48.59], [2.11, 4.04, 48.7], [-2.51, 9.56, 48.41], [6.39, 8.76, 48.44], [-0.41, 15.97, 48.38], [0.88, 2.71, 47.28], [5.06, 3.9, 47.06], [-6.01, 9.56, 46.99], [-5.68, 14.15, 47.0], [-6.08, 11.9, 46.9], [-1.76, 5.69, 46.99], [-3.87, 11.53, 46.76], [0.48, 0.47, 46.7], [-1.19, 3.5, 46.75], [-3.75, 9.23, 46.66], [-0.39, 6.57, 45.35], [3.83, 3.06, 45.23], [1.57, 3.65, 45.28], [6.49, 6.72, 45.09], [6.16, 9.0, 45.01], [1.79, 15.16, 45.0], [-2.89, 14.36, 44.95], [-6.7, 11.26, 44.77], [-0.24, 18.03, 44.78], [-4.74, 8.31, 44.69], [-1.33, 5.71, 43.41], [-3.93, 11.41, 43.33], [-5.56, 14.5, 43.32], [-1.26, 3.37, 43.24], [0.98, 3.02, 43.17], [-3.38, 9.19, 43.17], [0.56, 0.8, 43.09], [0.89, 5.36, 43.02], [-1.48, 17.18, 43.0], [-5.97, 12.28, 42.93], [4.06, 5.1, 41.59], [-2.7, 12.28, 41.5], [-2.51, 5.37, 41.49], [-7.05, 11.02, 41.36], [3.98, 2.83, 41.27], [8.34, 5.91, 41.27], [6.29, 6.97, 41.18], [1.74, 3.37, 41.04], [1.94, 5.71, 41.03], [-4.83, 12.89, 40.95], [-3.51, 8.79, 39.6], [0.72, 0.81, 39.53], [-1.66, 3.38, 39.52], [-1.32, 17.2, 39.44], [-1.75, 5.72, 39.36], [-6.1, 11.88, 39.37], [0.5, 5.37, 39.29], [4.79, 3.49, 39.21], [-5.55, 9.67, 39.2], [0.57, 3.03, 39.12], [-4.73, 12.74, 37.78], [8.2, 6.12, 37.7], [-2.8, 9.79, 37.69], [2.11, 3.63, 37.55], [1.8, 15.16, 37.46], [6.16, 9.0, 37.46], [-7.24, 11.27, 37.38], [-2.32, 5.12, 37.23], [-4.6, 14.96, 37.22], [-0.39, 2.16, 37.14], [-5.71, 11.91, 35.78], [0.42, 5.21, 35.74], [-1.17, 17.53, 35.68], [-5.59, 9.56, 35.7], [-3.37, 9.23, 35.53], [1.0, 3.0, 35.57], [4.96, 3.86, 35.5], [-3.43, 11.6, 35.28], [-5.83, 14.14, 35.46], [-1.62, 6.15, 35.37], [-0.15, 1.9, 33.85], [1.69, 15.32, 33.99], [-6.97, 11.51, 33.94], [-2.63, 14.07, 33.6], [-0.43, 18.16, 33.62], [3.99, 2.85, 33.64], [1.96, 3.9, 33.59], [-2.66, 9.63, 33.28], [6.36, 8.85, 33.4], [-0.43, 15.89, 33.31], [0.96, 2.69, 32.08], [5.23, 4.01, 32.1], [-5.67, 9.66, 32.34], [-5.86, 13.76, 32.44], [-6.22, 11.75, 31.82], [-1.77, 5.75, 31.91], [-3.98, 11.54, 30.98], [-8.46, 12.12, 31.25], [-0.95, 3.75, 31.8], [-3.84, 9.08, 31.51]], "largest_force_eV_per_A": 0.054}, "run_times": ["structure search with the learned potential PET-MAD and D3 (332 atoms): 1,017 s on 16 vCPUs (AMD EPYC).", "r²SCAN+rVV10 potentials and edges of a bulk crystal in our DFT code (2 atoms): 8 s on 16 vCPUs (AMD EPYC).", "HSE06 band edges of a bulk crystal in our DFT code (2 atoms): 15 s on 16 vCPUs (AMD EPYC).", "r²SCAN+rVV10 potentials and edges of a bulk crystal in our DFT code (40 atoms): 15 s on 16 vCPUs (AMD EPYC).", "HSE06 band edges of a bulk crystal in our DFT code (40 atoms): 206 s on 60 vCPUs (AMD EPYC).", "r²SCAN+rVV10 relaxation of a slab in our DFT code, 3 runs (332 atoms): 3,888 to 11,781 s each on 60 vCPUs (AMD EPYC, Intel Xeon).", "r²SCAN+rVV10 single point of a slab in our DFT code, 2 runs (332 atoms): 1,669 to 5,575 s each on 60 vCPUs (Intel Xeon).", "r²SCAN+rVV10 relaxation of a slab in our DFT code (132 atoms): 87 s on 16 vCPUs (AMD EPYC).", "r²SCAN+rVV10 single point of a slab in our DFT code (132 atoms): 107 s on 16 vCPUs (Intel Xeon).", "r²SCAN+rVV10 relaxation of a slab in our DFT code, 2 runs (200 atoms): 1,852 to 1,861 s each on 16 vCPUs (AMD EPYC).", "r²SCAN+rVV10 single point of a slab in our DFT code, 2 runs (200 atoms): 369 to 379 s each on 16 vCPUs (AMD EPYC)."]}